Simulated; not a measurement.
{"series": "Paramagnetic pairs with P on a site of N in wurtzite GaN, at the charge +1", "what_changes": "its partner (a small v is a vacancy)", "about": "These values are gathered from the members' own records, and the series may have further members that aren't given here. A pair of members is compared in the methods that have both. The methods disagree on it if two put it in opposite orders, each by more than any stated margin, and it's otherwise too close to tell if one is within that margin. Signs are counted likewise. A percentage is null where the mean size is within the margin. Agreement between methods doesn't show that they're right.", "quantities": [{"quantity": "the principal hyperfine coupling of ⁶⁹Ga, for the shell and along the axis where it's largest in HSE06, in MHz", "methods_and_checks": ["These are calculated by DFT in VASP, in HSE06, a dielectric-dependent PBE0, r²SCAN and PBEsol, all at HSE06's static structure, with no spin–orbit coupling. Even in the hybrids, a small isotropic part can be off by tens of per cent or more for that reason, as each record's tests on radicals show. Each cell has one k-point. For the same spin density a coupling goes as 1/S. Against measured couplings, HSE06's median error in size was 7% for nuclei other than transition-metal guests' own, which passed our check, and 39% for those, which missed it: d³ and d⁵ ions were too small, and the d⁷ and d⁸ ions of Co, Ni and Cu too large."], "members": [{"member": "As_N, S = 1/2", "HSE06": 128.0, "DD-PBE0": 125.0, "r²SCAN": 120.0, "PBEsol": 131.0}, {"member": "B_Ga, S = 1/2", "note": "never the lowest charge", "HSE06": -45.1, "DD-PBE0": -43.0, "r²SCAN": -44.8, "PBEsol": -29.3}, {"member": "Be_i, S = 1/2", "note": "never the lowest charge", "HSE06": 193.0, "DD-PBE0": 197.0, "r²SCAN": 215.0, "PBEsol": 185.0}, {"member": "F_N, S = 1/2", "note": "never the lowest charge", "HSE06": 1438.0, "DD-PBE0": 1405.0, "r²SCAN": 1467.0, "PBEsol": 1294.0}, {"member": "Fe_Ga, S = 2", "note": "has opposed spins", "HSE06": 13.2, "DD-PBE0": 14.0, "r²SCAN": 15.1, "PBEsol": 18.9}, {"member": "Li_Ga, S = 1/2", "note": "never the lowest charge. In PBEsol this coupling differs between the one k-point and a mesh by 13% of the larger.", "HSE06": 32.5, "DD-PBE0": 32.1, "r²SCAN": 23.0, "PBEsol": 37.8}, {"member": "Mn_Ga, S = 3/2", "HSE06": 32.2, "DD-PBE0": 32.7, "r²SCAN": 37.0, "PBEsol": 39.8}, {"member": "P_N, S = 1/2", "note": "never the lowest charge", "HSE06": -102.0, "DD-PBE0": -95.6, "PBEsol": -61.0}]}, {"quantity": "the principal hyperfine coupling of ¹⁴N, for the shell and along the axis where it's largest in HSE06, in MHz", "methods_and_checks": ["These are calculated by DFT in VASP, in HSE06, a dielectric-dependent PBE0, r²SCAN and PBEsol, all at HSE06's static structure, with no spin–orbit coupling. Even in the hybrids, a small isotropic part can be off by tens of per cent or more for that reason, as each record's tests on radicals show. Each cell has one k-point. For the same spin density a coupling goes as 1/S. Against measured couplings, HSE06's median error in size was 7% for nuclei other than transition-metal guests' own, which passed our check, and 39% for those, which missed it: d³ and d⁵ ions were too small, and the d⁷ and d⁸ ions of Co, Ni and Cu too large."], "members": [{"member": "As_N, S = 1/2", "HSE06": 17.2, "DD-PBE0": 16.8, "r²SCAN": 19.1, "PBEsol": 15.6}, {"member": "B_Ga, S = 1/2", "note": "never the lowest charge", "HSE06": 20.8, "DD-PBE0": 19.6, "r²SCAN": 21.6, "PBEsol": 15.2}, {"member": "Be_i, S = 1/2", "note": "never the lowest charge", "HSE06": 52.6, "DD-PBE0": 53.0, "r²SCAN": 55.1, "PBEsol": 49.1}, {"member": "F_N, S = 1/2", "note": "never the lowest charge", "HSE06": 24.7, "DD-PBE0": 24.4, "r²SCAN": 26.5, "PBEsol": 22.7}, {"member": "Fe_Ga, S = 2", "note": "has opposed spins", "HSE06": 5.63, "DD-PBE0": 5.56, "r²SCAN": 7.14, "PBEsol": 4.85}, {"member": "Li_Ga, S = 1/2", "note": "never the lowest charge", "HSE06": 21.0, "DD-PBE0": 20.7, "r²SCAN": 23.8, "PBEsol": 19.6}, {"member": "Mn_Ga, S = 3/2", "HSE06": -10.0, "DD-PBE0": -8.42, "r²SCAN": -6.12, "PBEsol": -5.24}, {"member": "P_N, S = 1/2", "note": "never the lowest charge", "HSE06": 14.3, "DD-PBE0": 13.9, "r²SCAN": 16.1, "PBEsol": 12.7}], "agreement": {"margin": 1.0, "all methods": {"on_each_member's_sign": {"agree": 8, "disagree": 0}, "on_each_pair's_order": {"agree": 26, "disagree": 0, "too_close_to_tell": 2}}, "DD-PBE0 against HSE06": {"on_each_member's_sign": {"agree": 8, "disagree": 0}, "on_each_pair's_order": {"agree": 27, "disagree": 0, "too_close_to_tell": 1}, "mean_difference": -0.0863, "mean_absolute_difference_as_percent_of_the_mean_size": 2.8, "mean_absolute_difference_in_changes_between_members_as_percent_of_their_mean_size": 4.4}, "r²SCAN against HSE06": {"on_each_member's_sign": {"agree": 8, "disagree": 0}, "on_each_pair's_order": {"agree": 27, "disagree": 0, "too_close_to_tell": 1}, "mean_difference": 2.12, "mean_absolute_difference_as_percent_of_the_mean_size": 10.2, "mean_absolute_difference_in_changes_between_members_as_percent_of_their_mean_size": 5.4}, "PBEsol against HSE06": {"on_each_member's_sign": {"agree": 8, "disagree": 0}, "on_each_pair's_order": {"agree": 26, "disagree": 0, "too_close_to_tell": 2}, "mean_difference": -1.47, "mean_absolute_difference_as_percent_of_the_mean_size": 12.8, "mean_absolute_difference_in_changes_between_members_as_percent_of_their_mean_size": 15.8}}}]}